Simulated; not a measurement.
{"series": "The (010) films of HfSi2 (C49) with both faces ending in Si that, as cut, lies 2.10 Å above the next layer, of Hf", "what_changes": "the thickness", "about": "These values are gathered from the members' own records, and the series may have further members that aren't given here. A pair of members is compared in the methods that have both. The methods disagree on it if two put it in opposite orders, each by more than any stated margin, and it's otherwise too close to tell if one is within that margin. Signs are counted likewise. A percentage is null where the mean size is within the margin. Agreement between methods doesn't show that they're right.", "quantities": [{"quantity": "the ballistic conductance per area along [001], in 1/(fΩ m²)", "methods_and_checks": ["Plane-wave DFT in VASP, for perfect, free-standing cuts through the crystal, relaxed in r²SCAN in their shortest repeat, and scaled to each other method's lattice. PBEsol+SOC has spin–orbit coupling. Sizes are nominal. The ballistic conductance counts the open channels at 300 K, and isn't a resistivity. It hasn't been checked against measurements."], "members": [{"member": "0.97 nm, of Hf2Si6", "r²SCAN": 0.802, "PBEsol": 0.803, "RPBE": 0.793, "PBEsol+SOC": 0.739}, {"member": "1.70 nm, of Hf4Si10", "r²SCAN": 0.544, "PBEsol": 0.547, "RPBE": 0.55, "PBEsol+SOC": 0.509}, {"member": "2.43 nm, of Hf6Si14", "r²SCAN": 0.44, "PBEsol": 0.441, "RPBE": 0.445, "PBEsol+SOC": 0.413}, {"member": "3.16 nm, of Hf8Si18", "r²SCAN": 0.403, "PBEsol": 0.413, "RPBE": 0.412, "PBEsol+SOC": 0.384}, {"member": "3.89 nm, of Hf10Si22", "r²SCAN": 0.403, "PBEsol": 0.409, "RPBE": 0.404, "PBEsol+SOC": 0.385}, {"member": "5.35 nm, of Hf14Si30", "r²SCAN": 0.391, "PBEsol": 0.401, "RPBE": 0.404, "PBEsol+SOC": 0.379}], "agreement": {"margin": 0.01, "all methods": {"on_each_member's_sign": {"agree": 6, "disagree": 0}, "on_each_pair's_order": {"agree": 12, "disagree": 0, "too_close_to_tell": 3}}, "PBEsol against r²SCAN": {"on_each_member's_sign": {"agree": 6, "disagree": 0}, "on_each_pair's_order": {"agree": 13, "disagree": 0, "too_close_to_tell": 2}, "mean_difference": 0.00517, "mean_absolute_difference_as_percent_of_the_mean_size": 1.0, "mean_absolute_difference_in_changes_between_members_as_percent_of_their_mean_size": 3.0}, "RPBE against r²SCAN": {"on_each_member's_sign": {"agree": 6, "disagree": 0}, "on_each_pair's_order": {"agree": 12, "disagree": 0, "too_close_to_tell": 3}, "mean_difference": 0.00417, "mean_absolute_difference_as_percent_of_the_mean_size": 1.4, "mean_absolute_difference_in_changes_between_members_as_percent_of_their_mean_size": 5.4}, "PBEsol+SOC against r²SCAN": {"on_each_member's_sign": {"agree": 6, "disagree": 0}, "on_each_pair's_order": {"agree": 12, "disagree": 0, "too_close_to_tell": 3}, "mean_difference": -0.029, "mean_absolute_difference_as_percent_of_the_mean_size": 5.8, "mean_absolute_difference_in_changes_between_members_as_percent_of_their_mean_size": 12.5}}}, {"quantity": "the ballistic conductance per area along [100], in 1/(fΩ m²)", "methods_and_checks": ["Plane-wave DFT in VASP, for perfect, free-standing cuts through the crystal, relaxed in r²SCAN in their shortest repeat, and scaled to each other method's lattice. PBEsol+SOC has spin–orbit coupling. Sizes are nominal. The ballistic conductance counts the open channels at 300 K, and isn't a resistivity. It hasn't been checked against measurements."], "members": [{"member": "0.97 nm, of Hf2Si6", "r²SCAN": 0.856, "PBEsol": 0.869, "RPBE": 0.849, "PBEsol+SOC": 0.812}, {"member": "1.70 nm, of Hf4Si10", "r²SCAN": 0.552, "PBEsol": 0.557, "RPBE": 0.559, "PBEsol+SOC": 0.517}, {"member": "2.43 nm, of Hf6Si14", "r²SCAN": 0.411, "PBEsol": 0.42, "RPBE": 0.425, "PBEsol+SOC": 0.39}, {"member": "3.16 nm, of Hf8Si18", "r²SCAN": 0.359, "PBEsol": 0.369, "RPBE": 0.376, "PBEsol+SOC": 0.343}, {"member": "3.89 nm, of Hf10Si22", "r²SCAN": 0.337, "PBEsol": 0.348, "RPBE": 0.352, "PBEsol+SOC": 0.326}, {"member": "5.35 nm, of Hf14Si30", "r²SCAN": 0.33, "PBEsol": 0.339, "RPBE": 0.35, "PBEsol+SOC": 0.326}], "agreement": {"margin": 0.01, "all methods": {"on_each_member's_sign": {"agree": 6, "disagree": 0}, "on_each_pair's_order": {"agree": 14, "disagree": 0, "too_close_to_tell": 1}}, "PBEsol against r²SCAN": {"on_each_member's_sign": {"agree": 6, "disagree": 0}, "on_each_pair's_order": {"agree": 14, "disagree": 0, "too_close_to_tell": 1}, "mean_difference": 0.0095, "mean_absolute_difference_as_percent_of_the_mean_size": 2.0, "mean_absolute_difference_in_changes_between_members_as_percent_of_their_mean_size": 1.4}, "RPBE against r²SCAN": {"on_each_member's_sign": {"agree": 6, "disagree": 0}, "on_each_pair's_order": {"agree": 14, "disagree": 0, "too_close_to_tell": 1}, "mean_difference": 0.011, "mean_absolute_difference_as_percent_of_the_mean_size": 2.8, "mean_absolute_difference_in_changes_between_members_as_percent_of_their_mean_size": 5.0}, "PBEsol+SOC against r²SCAN": {"on_each_member's_sign": {"agree": 6, "disagree": 0}, "on_each_pair's_order": {"agree": 14, "disagree": 0, "too_close_to_tell": 1}, "mean_difference": -0.0218, "mean_absolute_difference_as_percent_of_the_mean_size": 4.6, "mean_absolute_difference_in_changes_between_members_as_percent_of_their_mean_size": 8.3}}}, {"quantity": "the excess energy over the bulk and any surplus element, for the nominal surface, as a mean of both faces, in J/m²", "methods_and_checks": ["Plane-wave DFT in VASP, for perfect, free-standing cuts through the crystal, relaxed in r²SCAN in their shortest repeat, and scaled to each other method's lattice. PBEsol+SOC has spin–orbit coupling. Sizes are nominal. The ballistic conductance counts the open channels at 300 K, and isn't a resistivity. It hasn't been checked against measurements."], "members": [{"member": "0.97 nm, of Hf2Si6", "r²SCAN": 2.05, "PBEsol": 1.85, "RPBE": 1.7}, {"member": "1.70 nm, of Hf4Si10", "r²SCAN": 1.98, "PBEsol": 1.77, "RPBE": 1.63}, {"member": "2.43 nm, of Hf6Si14", "r²SCAN": 1.96, "PBEsol": 1.76, "RPBE": 1.61}, {"member": "3.16 nm, of Hf8Si18", "r²SCAN": 1.96, "PBEsol": 1.75, "RPBE": 1.61}, {"member": "3.89 nm, of Hf10Si22", "r²SCAN": 1.96, "PBEsol": 1.76, "RPBE": 1.61}, {"member": "5.35 nm, of Hf14Si30", "r²SCAN": 1.96, "PBEsol": 1.75, "RPBE": 1.61}], "agreement": {"margin": 0.03, "all methods": {"on_each_member's_sign": {"agree": 6, "disagree": 0}, "on_each_pair's_order": {"agree": 5, "disagree": 0, "too_close_to_tell": 10}}, "PBEsol against r²SCAN": {"on_each_member's_sign": {"agree": 6, "disagree": 0}, "on_each_pair's_order": {"agree": 5, "disagree": 0, "too_close_to_tell": 10}, "mean_difference": -0.205, "mean_absolute_difference_as_percent_of_the_mean_size": 10.4, "mean_absolute_difference_in_changes_between_members_as_percent_of_their_mean_size": 17.6}, "RPBE against r²SCAN": {"on_each_member's_sign": {"agree": 6, "disagree": 0}, "on_each_pair's_order": {"agree": 5, "disagree": 0, "too_close_to_tell": 10}, "mean_difference": -0.35, "mean_absolute_difference_as_percent_of_the_mean_size": 17.7, "mean_absolute_difference_in_changes_between_members_as_percent_of_their_mean_size": 0.0}}}]}